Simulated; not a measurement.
{"reaction": "WF6 + CH3SH → W(CH3S)F5 + HF", "what": "Protolysis in the gas: the CH3S of CH3SH takes the place of F on W, and that leaves with its H.", "about": "One reaction of two uncharged molecules in the gas. The first is a precursor for atomic layer or chemical vapour deposition, a fragment of one or the product of its earlier exchanges, and the other a co-reactant, etchant, by-product or radical that it may meet. Such reactions run where doses overlap, and are only analogues of those on a surface. The reaction was listed by rule, so the same pair may react faster in another way, and its molecules may never have been made. Each is taken as a monomer, though some, such as BH3 and many of Al's, dimerise. Formulas show which atoms are joined, and no multiple bonds.", "method": {"program": "PySCF 2.15.1, in Gaussian basis sets with density fitting. Elements beyond Kr have scalar-relativistic core potentials, and lighter ones no relativity.", "search": "The learned potential OrbMol-v2 searched each molecule's shapes, conformers and spins. It sought the path from random guesses with the bonds half made, and by drawing the free molecules together, and followed each saddle down on both sides. Isomers of one complex are taken to interconvert freely.", "structures": "The lowest few forms of each molecule and the lowest path's saddles were relaxed in ωB97X-D3(BJ), in def2-TZVP with def2-SVP on C and H. So were that path's intermediates, and the reactants' complex and the deepest one where the potential binds them by over 34 kJ/mol, in one whole spin. That functional also gave the harmonic vibrations (by finite differences), the dipoles, the Mayer bond orders and the Hirshfeld charges, whose free atoms are spherical, spin-restricted Hartree–Fock ones.", "energies": "Single points on those structures in def2-TZVPD, with no counterpoise correction. ωB97M-V is the main method, and each molecule has the spin that is lowest in it. Open shells are unrestricted, and so is a singlet saddle, pair's complex or molecule with a partly filled d shell, where ωB97X-D3(BJ) finds that lower. Those states were tested for stability only in that functional, from which the others start. The d⁰ molecules of Cr, Ru and Os were tested too, unless a doubt says otherwise, but are taken as open shells only where all four functionals prefer that by 8 kJ/mol or more, since exact exchange favours it. Other singlet molecules are restricted and untested. r²SCAN has no exact exchange, and usually puts barriers too low. Spin–orbit coupling is left out, but for the levels of free O, OH and halogen atoms, which are from separate first-order PBE0 runs in our DFT code.", "CCSD(T)": "On restricted Hartree–Fock orbitals with a frozen core, in def2-TZVPP, plus MP2's change on going to def2-QZVPP. It isn't extrapolated to a complete basis. Transition metals' outer s and p shells, and the d shells of Ga to Br and In to I, are correlated in these valence bases with no counterpoise correction, which overbinds their saddles and complexes (by up to 26 kJ/mol, or 39%, in a few tests in MP2).", "thermal_terms": "Ideal gases at 1 bar, of rigid rotors with unscaled harmonic vibrations, each in one conformer. The entropy of modes under about 100 cm⁻¹ is damped by Grimme's formula. All the methods share these terms.", "rates": "Transition-state theory from the free reactants over each saddle, with Eckart's tunnelling. That is in series with their meeting, as hard spheres 5 Å across, and with the products' parting, by detailed balance with such a meeting (or for a single product, with its falling apart at kT/h). They're forward rates, in the limit of high pressure, with any complex in a steady state. An error of 10 kJ/mol changes one eightfold at 300 °C. The shared entropies' error can be tenfold too, and isn't in the spread."}, "known_errors": ["Against measurements on small molecules, ωB97M-V missed three of our five marks. Its reaction enthalpies are off by 7 kJ/mol on average (8%) in 27 cases with no transition metal, which passed, and by 20 (24%) in 14 with one, which missed. Its 16 rates of abstraction are off threefold on average, which passed. Its 12 other rates are off twentyfold, and their changes between like cases by 106%, which missed. The worst are its only two of transition metals: Ti(NMe2)4 with NH3 is ten million times too slow, for no known reason, and Fe(CO)4 with H2, which changes spin, 20,000 times too fast. Its 20 activation energies are off by 7 kJ/mol (42%), which missed. In that order CCSD(T), which lacks that Ti case, is off by 6%, 16%, elevenfold, eightfold and 21%. Four more cases have no calculated rate. Nearly all the rates are of silanes and germanes, and none is of Mo, W, Ru, Rh or Ir, nor of an exchange between centres, a silylation, an addition to an oxo or a transfer of O.", "In 47 random cases with a rate, most of them small, a separate search from other random starts gave one over ten times higher in 1 (2%), by 300,000 times, and over ten times lower in 2.", "DFT refines only the potential's lowest saddle for a stage, unless that fails. "], "molecules": {"WF6": {"spin": "singlet", "reacting_bonds": ["W–F 1.84 Å, order 1.09"], "charges_e": ["W +0.99"], "dipole_D": 0.0, "symmetry_number": 24}, "CH3SH": {"spin": "singlet", "reacting_bonds": ["H–S 1.34 Å, order 0.98"], "dipole_D": 1.59, "symmetry_number": 1}, "W(CH3S)F5": {"spin": "singlet", "reacting_bonds": ["W–S 2.32 Å, order 1.34"], "charges_e": ["W +0.85"], "dipole_D": 3.46, "symmetry_number": 1}, "HF": {"spin": "singlet", "reacting_bonds": ["H–F 0.93 Å, order 0.97"], "dipole_D": 1.9, "symmetry_number": 1}}, "reaction_enthalpy_at_298_K_kJ_mol": {"ωB97M-V": 72.0, "PW6B95-D3(BJ)": 56.1, "PBE0-D3(BJ)": 55.2, "r²SCAN-D4": 65.2, "CCSD(T)": 55.6, "range": "16.8 kJ/mol, 28% of their mean size", "signs": "agree"}, "of_which_zero_point_kJ_mol": -0.3, "reaction_entropy_at_298_K_J_mol_K": 0.3, "ωB97M-V_reaction_free_energy_at_1_bar_kJ_mol": {"100 °C": 72.4, "200 °C": 72.9, "300 °C": 73.4, "400 °C": 73.8}, "paths": [{"whole_spin": "singlet", "tries": 192, "path": "The lowest found. A lower one may exist.", "stages": [{"saddle_between": "the reactants' complex and the products' complex, by descents in DFT", "imaginary_mode_cm-1": "491i", "enthalpy_over_the_free_reactants_at_298_K_kJ_mol": {"ωB97M-V": 94.9, "PW6B95-D3(BJ)": 86.5, "PBE0-D3(BJ)": 81.9, "r²SCAN-D4": 76.1, "CCSD(T)": 92.8, "range": "18.8 kJ/mol, 22% of their mean size", "signs": "agree"}, "of_which_zero_point_kJ_mol": 1.0, "entropy_at_298_K_J_mol_K": -162.4, "parting": ["W–F 2.18 Å, order 0.47", "H–S 1.63 Å, order 0.49"], "forming": ["W–S 2.52 Å, order 0.83", "H–F 1.13 Å, order 0.47"], "charge_on_the_first_reactants_atoms_e": -0.16, "structure_Å": "W 0.00 0.00 0.00; F 1.70 0.71 -0.04; F -0.30 2.01 0.79; F -0.16 -0.14 1.83; F -1.84 0.12 0.07; F -0.41 -0.97 -1.53; F 0.89 -1.60 0.26; C -1.77 1.62 -2.46; H -1.88 2.37 -3.25; H -1.88 0.62 -2.89; H -2.53 1.78 -1.69; S -0.11 1.78 -1.78; H -0.31 2.38 -0.29"}]}], "rates": {"°C": [100, 200, 300, 400], "log10_rate_constant_cm3_per_molecule_and_s": {"ωB97M-V": [-28.1, -25.2, -23.2, -21.8], "PW6B95-D3(BJ)": [-27.0, -24.3, -22.5, -21.2], "PBE0-D3(BJ)": [-26.3, -23.8, -22.1, -20.8], "r²SCAN-D4": [-25.5, -23.1, -21.5, -20.4], "CCSD(T)": [-27.9, -25.0, -23.0, -21.7], "range": [2.6, 2.1, 1.7, 1.4]}, "ωB97M-V_log10_chance_per_collision": [-18.7, -15.8, -13.9, -12.5], "ωB97M-V_limited_at_300_°C_by": "a saddle", "ωB97M-V_tunnelling_factor_at_the_highest_saddle": [1.2, 1.1, 1.1, 1.1]}, "run_times": ["search over shapes, conformers and spins, with the learned potential OrbMol-v2, 4 runs (2 to 11 atoms): 12 to 40 s each on 4 vCPUs (AMD EPYC, Intel Xeon).", "ωB97X-D3(BJ) relaxations and vibrations, and single points in four functionals, in PySCF, 2 runs (7 to 11 atoms): 278 to 1,298 s each on 8 vCPUs (AMD EPYC, Intel Xeon).", "ωB97X-D3(BJ) relaxations and vibrations, and single points in four functionals, in PySCF, 2 runs (2 to 6 atoms): 10 to 39 s each on 4 vCPUs (AMD EPYC).", "search for a reaction's path, with the learned potential OrbMol-v2, 2 runs (13 atoms): 358 to 610 s each on 16 vCPUs (AMD EPYC).", "ωB97X-D3(BJ) saddle search and vibrations, and single points in four functionals, in PySCF (13 atoms): 2,024 s on 16 vCPUs (Intel Xeon).", "CCSD(T) in a triple-zeta basis, and MP2 in that and a quadruple-zeta one, in PySCF (13 atoms): 3,878 s on 32 vCPUs (AMD EPYC).", "CCSD(T) in a triple-zeta basis, and MP2 in that and a quadruple-zeta one, in PySCF, 2 runs (7 to 11 atoms): 630 to 2,730 s each on 16 vCPUs (AMD EPYC, Intel Xeon).", "CCSD(T) in a triple-zeta basis, and MP2 in that and a quadruple-zeta one, in PySCF, 2 runs (2 to 6 atoms): 4 to 28 s each on 4 vCPUs (AMD EPYC)."]}